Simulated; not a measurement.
{"reaction": "Ir(EtCp)(cod) + CH3 → Ir(cyclo[C(CHCH3)CHCHCHCH])(cod) + CH4", "what": "Abstraction in the gas: CH3 takes H from C.", "abbreviations": {"EtCp": "ethylcyclopentadienyl, C7H9", "cod": "1,5-cyclooctadiene, C8H12"}, "about": "One reaction of two uncharged molecules in the gas. The first is a precursor for atomic layer or chemical vapour deposition, a fragment of one or the product of its earlier exchanges, and the other a co-reactant, etchant, by-product or radical that it may meet. Such reactions run where doses overlap, and are only analogues of those on a surface. The reaction was listed by rule, so the same pair may react faster in another way, and its molecules may never have been made. Each is taken as a monomer, though some, such as BH3 and many of Al's, dimerise. Formulas show which atoms are joined, and no multiple bonds.", "method": {"program": "PySCF 2.15.1, in Gaussian basis sets with density fitting. Elements beyond Kr have scalar-relativistic core potentials, and lighter ones no relativity.", "search": "The learned potential OrbMol-v2 searched each molecule's shapes, conformers and spins. It sought the path from random guesses with the bonds half made, and by drawing the free molecules together, and followed each saddle down on both sides. Isomers of one complex are taken to interconvert freely.", "structures": "The lowest few forms of each molecule and the lowest path's saddles were relaxed in ωB97X-D3(BJ), in def2-TZVP with def2-SVP on C and H. So were that path's intermediates, and the reactants' complex and the deepest one where the potential binds them by over 34 kJ/mol, in one whole spin. That functional also gave the harmonic vibrations (by finite differences), the dipoles, the Mayer bond orders and the Hirshfeld charges, whose free atoms are spherical, spin-restricted Hartree–Fock ones.", "energies": "Single points on those structures in def2-TZVPD, with no counterpoise correction. ωB97M-V is the main method, and each molecule has the spin that is lowest in it. Open shells are unrestricted, and so is a singlet saddle, pair's complex or molecule with a partly filled d shell, where ωB97X-D3(BJ) finds that lower. Those states were tested for stability only in that functional, from which the others start. The d⁰ molecules of Cr, Ru and Os were tested too, unless a doubt says otherwise, but are taken as open shells only where all four functionals prefer that by 8 kJ/mol or more, since exact exchange favours it. Other singlet molecules are restricted and untested. r²SCAN has no exact exchange, and usually puts barriers too low. Spin–orbit coupling is left out, but for the levels of free O, OH and halogen atoms, which are from separate first-order PBE0 runs in our DFT code.", "thermal_terms": "Ideal gases at 1 bar, of rigid rotors with unscaled harmonic vibrations, each in one conformer. The entropy of modes under about 100 cm⁻¹ is damped by Grimme's formula. All the methods share these terms.", "rates": "Transition-state theory from the free reactants over each saddle, with Eckart's tunnelling. That is in series with their meeting, as hard spheres 5 Å across, and with the products' parting, by detailed balance with such a meeting (or for a single product, with its falling apart at kT/h). They're forward rates, in the limit of high pressure, with any complex in a steady state. An error of 10 kJ/mol changes one eightfold at 300 °C. The shared entropies' error can be tenfold too, and isn't in the spread."}, "known_errors": ["Against measurements on small molecules, ωB97M-V missed three of our five marks. Its reaction enthalpies are off by 7 kJ/mol on average (8%) in 27 cases with no transition metal, which passed, and by 20 (24%) in 14 with one, which missed. Its 16 rates of abstraction are off threefold on average, which passed. Its 12 other rates are off twentyfold, and their changes between like cases by 106%, which missed. The worst are its only two of transition metals: Ti(NMe2)4 with NH3 is ten million times too slow, for no known reason, and Fe(CO)4 with H2, which changes spin, 20,000 times too fast. Its 20 activation energies are off by 7 kJ/mol (42%), which missed. In that order CCSD(T), which lacks that Ti case, is off by 6%, 16%, elevenfold, eightfold and 21%. Four more cases have no calculated rate. Nearly all the rates are of silanes and germanes, and none is of Mo, W, Ru, Rh or Ir, nor of an exchange between centres, a silylation, an addition to an oxo or a transfer of O.", "In 47 random cases with a rate, most of them small, a separate search from other random starts gave one over ten times higher in 1 (2%), by 300,000 times, and over ten times lower in 2.", "DFT refines only the potential's lowest saddle for a stage, unless that fails. "], "molecules": {"Ir(EtCp)(cod)": {"spin": "singlet", "reacting_bonds": ["C–H 1.10 Å, order 0.93"], "charges_e": ["Ir +0.19", "C -0.07"], "dipole_D": 1.19, "symmetry_number": 1}, "CH3": {"spin": "doublet", "dipole_D": 0.0, "symmetry_number": 6}, "Ir(cyclo[C(CHCH3)CHCHCHCH])(cod)": {"spin": "doublet", "charges_e": ["Ir +0.19"], "dipole_D": 0.73, "symmetry_number": 1}, "CH4": {"spin": "singlet", "reacting_bonds": ["C–H 1.10 Å, order 1.00"], "dipole_D": 0.0, "symmetry_number": 12}}, "reaction_enthalpy_at_298_K_kJ_mol": {"ωB97M-V": -62.1, "PW6B95-D3(BJ)": -73.8, "PBE0-D3(BJ)": -69.2, "r²SCAN-D4": -72.3, "range": "11.7 kJ/mol, 17% of their mean size", "signs": "agree"}, "of_which_zero_point_kJ_mol": 2.0, "reaction_entropy_at_298_K_J_mol_K": 2.9, "ωB97M-V_reaction_free_energy_at_1_bar_kJ_mol": {"100 °C": -63.0, "200 °C": -63.0, "300 °C": -62.8, "400 °C": -62.7}, "paths": [{"whole_spin": "doublet", "tries": 224, "path": "The lowest found. A lower one may exist.", "stages": [{"saddle_between": "the reactants' complex and the products' complex, by descents on the potential, whose saddle is like this one", "imaginary_mode_cm-1": "1710i", "enthalpy_over_the_free_reactants_at_298_K_kJ_mol": {"ωB97M-V": 37.6, "PW6B95-D3(BJ)": 25.6, "PBE0-D3(BJ)": 21.8, "r²SCAN-D4": 20.2, "range": "17.4 kJ/mol, 66% of their mean size", "signs": "agree"}, "of_which_zero_point_kJ_mol": -3.0, "entropy_at_298_K_J_mol_K": -141.5, "parting": ["C–H 1.29 Å, order 0.54"], "forming": ["C–H 1.41 Å, order 0.50"], "charge_on_the_first_reactants_atoms_e": 0.02, "spin_on_them": 0.47, "structure_Å": "Ir 0.00 0.00 0.00; C -1.43 -2.51 2.92; H -1.87 -1.51 2.82; H -2.25 -3.22 3.13; H -0.77 -2.51 3.80; C -0.69 -2.91 1.66; H -1.56 -2.99 0.71; H -0.31 -3.94 1.69; C 0.36 -1.96 1.18; C 0.86 -0.80 1.88; H 0.54 -0.48 2.87; C 1.92 -0.21 1.11; H 2.54 0.63 1.41; C 1.99 -0.94 -0.12; H 2.69 -0.75 -0.93; C 1.05 -2.03 -0.06; H 0.89 -2.77 -0.83; C 0.11 1.40 -1.56; H 1.15 1.52 -1.90; C -0.57 0.22 -2.00; H 0.00 -0.45 -2.66; C -2.08 0.15 -2.23; H -2.34 -0.90 -2.43; H -2.36 0.72 -3.14; C -2.85 0.64 -1.00; H -3.80 0.08 -0.91; H -3.14 1.70 -1.10; C -2.04 0.45 0.28; H -2.50 -0.23 1.01; C -1.21 1.49 0.83; H -1.13 1.52 1.92; C -1.02 2.85 0.17; H -0.22 3.37 0.72; H -1.93 3.48 0.29; C -0.62 2.72 -1.30; H -1.50 2.78 -1.96; H 0.03 3.56 -1.60; C -2.51 -3.10 -0.33; H -2.95 -4.10 -0.22; H -1.89 -2.97 -1.22; H -3.21 -2.27 -0.15"}], "lowest_complexes_found": [{"what": "the reactants' complex", "enthalpy_over_the_free_reactants_at_298_K_kJ_mol": {"ωB97M-V": -3.6, "PW6B95-D3(BJ)": -4.2, "PBE0-D3(BJ)": -4.3, "r²SCAN-D4": -2.6, "range": "1.7 kJ/mol, of values near zero", "signs": "agree"}, "entropy_at_298_K_J_mol_K": -99.1, "parting": ["C–H 1.10 Å, order 0.94"], "forming": ["C–H 2.95 Å, order 0.00"], "charge_on_the_first_reactants_atoms_e": -0.02, "spin_on_them": 0.04}]}], "rates": {"°C": [100, 200, 300, 400], "log10_rate_constant_cm3_per_molecule_and_s": {"ωB97M-V": [-18.2, -17.3, -16.7, -16.1], "PW6B95-D3(BJ)": [-16.6, -16.0, -15.6, -15.2], "PBE0-D3(BJ)": [-16.1, -15.6, -15.2, -14.9], "r²SCAN-D4": [-15.9, -15.5, -15.1, -14.8], "range": [2.3, 1.8, 1.6, 1.3]}, "ωB97M-V_log10_chance_per_collision": [-9.0, -8.1, -7.5, -7.0], "ωB97M-V_limited_at_300_°C_by": "a saddle", "ωB97M-V_tunnelling_factor_at_the_highest_saddle": [8.3, 3.5, 2.3, 1.8]}, "run_times": ["search over shapes, conformers and spins, with the learned potential OrbMol-v2, 2 runs (36 to 37 atoms): 278 to 317 s each on 16 vCPUs (AMD EPYC).", "ωB97X-D3(BJ) relaxations and vibrations, and single points in four functionals, in PySCF, 2 runs (36 to 37 atoms): 11,325 to 19,555 s each on 16 vCPUs (AMD EPYC).", "search over shapes, conformers and spins, with the learned potential OrbMol-v2, 2 runs (4 to 5 atoms): 9 to 13 s each on 4 vCPUs (AMD EPYC, Intel Xeon).", "ωB97X-D3(BJ) relaxations and vibrations, and single points in four functionals, in PySCF, 2 runs (4 to 5 atoms): 15 to 17 s each on 4 vCPUs (AMD EPYC).", "search for a reaction's path, with the learned potential OrbMol-v2, 2 runs (41 atoms): 1,805 to 1,943 s each on 16 vCPUs (AMD EPYC).", "ωB97X-D3(BJ) saddle search and vibrations, and single points in four functionals, in PySCF (41 atoms): 12,385 s on 16 vCPUs (AMD EPYC).", "ωB97X-D3(BJ) relaxation of a complex, its vibrations, and single points in four functionals, in PySCF (41 atoms): 18,106 s on 16 vCPUs (Intel Xeon)."]}